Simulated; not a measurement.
{"material": "amorphous Ge₃₄Te₅₆.₁Se₉.₉", "family": "chalcogenide glasses", "design": {"Ge": 34, "As": 0, "Sb": 0, "Si": 0, "Ga": 0, "chalcogens": {"Te": 85, "Se": 15}}, "nominal_atomic_percent": {"Ge": 34, "Te": 56.1, "Se": 9.9}, "method": "One small cell of this glass, which a learned potential quenched from the melt. r²SCAN-D3 in the DFT code relaxed the atoms without spin, in a cell whose volume the potential had set, and HSE06 was run on the result. A gap lies between a cell's highest filled and lowest empty levels at Γ. The gap without tail states leaves about four orbitals per hundred atoms out of each band. The formation energy is from the elements' crystals, with no correction. The quench is many orders of magnitude faster than any real melt's, and the glass has no hydrogen or pores, so a deposited film may be denser or lighter. This composition may crystallise or unmix when it is really melted. In tests r²SCAN-D3 lowered the potential's resting cells by 20 to 75 meV/atom, so the potential's structures are approximate.", "check_against_measurements": "None of these values has been checked against measurements.", "atoms_in_the_cell": {"Ge": 27, "Se": 8, "Te": 45}, "shows_crystalline_order": false, "formation_energy_ev_per_atom": 0.013, "r2scan_gap_ev": 0.523, "r2scan_gap_without_tail_states_ev": 1.045, "hse06_gap_ev": 0.799, "hse06_gap_without_tail_states_ev": 1.391, "relaxation": {"converged": true, "steps": 17, "energy_change_ev": -2.81, "largest_force_left_ev_per_angstrom": 0.044}, "structure_from_the_learned_potential": {"cubic_cell_side_angstrom": 13.909, "positions_angstrom": {"Ge": [[1.994, 4.377, 4.503], [5.777, 0.743, 6.385], [4.243, 0.192, 12.295], [6.525, 12.46, 0.725], [6.057, 10.901, 3.885], [9.629, 6.723, 7.383], [13.088, 11.602, 8.262], [0.981, 7.38, 2.982], [10.094, 6.492, 12.581], [7.969, 5.709, 4.359], [4.582, 4.967, 7.591], [7.611, 3.25, 4.263], [3.14, 12.947, 4.002], [7.888, 8.438, 6.927], [2.37, 1.382, 1.393], [9.915, 6.097, 1.13], [12.65, 12.564, 10.52], [2.691, 5.082, 0.809], [4.11, 11.408, 7.624], [12.034, 1.178, 8.419], [9.653, 0.07, 2.611], [1.909, 11.175, 10.78], [8.617, 9.236, 2.09], [2.466, 7.94, 12.855], [7.128, 5.441, 10.495], [4.469, 2.736, 12.362], [12.618, 6.844, 10.683]], "Se": [[13.895, 11.373, 12.173], [0.236, 8.558, 4.928], [13.177, 1.009, 10.499], [10.171, 6.164, 5.114], [4.251, 6.56, 13.572], [1.837, 1.173, 3.659], [8.097, 7.341, 11.545], [11.593, 8.34, 12.185]], "Te": [[13.603, 5.145, 3.245], [6.504, 12.897, 11.963], [4.041, 10.024, 5.292], [7.413, 6.439, 1.877], [3.398, 6.451, 3.357], [3.872, 9.957, 11.969], [9.615, 0.206, 8.923], [0.274, 2.208, 0.108], [12.127, 3.626, 7.511], [9.294, 13.367, 5.116], [9.211, 2.093, 5.982], [8.53, 4.59, 8.442], [0.8, 8.785, 0.781], [8.466, 10.052, 4.751], [7.101, 3.496, 12.204], [12.427, 11.494, 2.354], [5.134, 3.072, 5.073], [0.497, 11.022, 4.25], [12.077, 7.576, 8.12], [9.179, 11.938, 0.979], [4.849, 6.466, 9.837], [3.903, 2.767, 9.197], [11.423, 4.614, 11.345], [6.081, 6.964, 5.732], [3.028, 12.969, 0.44], [13.32, 13.638, 6.664], [5.879, 13.549, 3.542], [1.336, 10.109, 8.421], [6.372, 1.618, 8.969], [0.833, 3.677, 8.441], [8.25, 2.253, 1.8], [10.111, 12.405, 11.02], [1.343, 6.886, 10.703], [10.721, 3.755, 1.962], [3.204, 13.783, 6.637], [4.491, 2.978, 1.227], [6.758, 12.018, 7.813], [11.111, 10.164, 7.386], [1.965, 5.765, 6.946], [5.65, 10.001, 1.427], [1.727, 3.707, 12.231], [11.135, 8.151, 2.129], [7.072, 9.588, 9.107], [2.813, 13.56, 10.178], [12.24, 0.358, 2.396]]}}, "structure_relaxed_by_dft": {"cubic_cell_side_angstrom": 13.909, "positions_angstrom": {"Ge": [[2.293, 4.394, 3.98], [6.044, 0.272, 6.348], [4.255, 0.041, 12.33], [6.533, 12.489, 0.748], [5.844, 10.786, 3.89], [9.538, 6.649, 7.512], [12.844, 11.868, 8.504], [0.746, 7.335, 2.904], [10.074, 6.563, 12.518], [8.15, 5.573, 4.312], [5.25, 4.736, 7.459], [7.941, 3.125, 4.231], [3.08, 13.04, 4.156], [7.78, 8.336, 6.831], [2.332, 1.349, 1.453], [10.056, 6.212, 1.095], [12.575, 12.839, 10.807], [2.446, 5.073, 0.677], [4.158, 11.399, 7.822], [12.043, 1.365, 8.582], [9.844, 13.859, 2.662], [1.791, 11.313, 10.785], [8.477, 9.178, 2.073], [2.178, 7.873, 12.699], [6.968, 5.4, 10.622], [4.289, 2.587, 12.333], [12.448, 7.094, 10.482]], "Se": [[13.849, 11.517, 12.288], [13.792, 8.676, 4.658], [13.235, 1.229, 10.619], [10.223, 6.257, 5.194], [3.988, 6.494, 13.283], [1.878, 1.232, 3.757], [8.064, 7.326, 11.485], [11.411, 8.522, 12.066]], "Te": [[13.44, 5.128, 3.655], [6.424, 12.597, 11.929], [4.02, 9.892, 5.488], [7.532, 6.337, 1.853], [3.272, 6.865, 3.179], [3.632, 9.867, 11.858], [9.753, 13.83, 8.885], [0.232, 2.07, 0.115], [12.416, 3.865, 7.823], [9.162, 13.519, 5.235], [9.963, 2.224, 5.59], [8.009, 4.116, 8.456], [0.131, 8.145, 0.476], [8.307, 10.07, 4.747], [6.659, 3.826, 12.627], [13.392, 11.946, 2.003], [5.532, 2.784, 5.025], [1.2, 10.843, 3.951], [11.955, 7.982, 7.934], [9.336, 11.915, 1.012], [4.855, 6.505, 9.61], [4.195, 2.745, 9.48], [11.29, 4.82, 11.035], [6.123, 6.709, 5.543], [3.173, 12.95, 0.615], [13.152, 13.759, 6.767], [5.795, 13.436, 3.705], [1.005, 10.321, 8.472], [6.75, 1.725, 9.301], [1.313, 3.282, 7.976], [8.537, 2.198, 1.76], [10.064, 13.064, 11.543], [1.124, 6.82, 10.464], [11.09, 3.946, 2.005], [3.299, 13.802, 6.728], [4.29, 3.055, 1.2], [6.87, 11.877, 7.988], [10.658, 10.465, 8.188], [2.337, 5.391, 6.537], [5.514, 9.989, 1.423], [1.726, 3.559, 12.187], [11.102, 8.318, 2.113], [6.279, 9.172, 8.802], [2.796, 13.629, 10.181], [12.425, 0.493, 2.804]]}}, "run_times": ["a learned potential's quench at 0.5 K/ps in LAMMPS, 4 melts to a run, 4 runs (399 to 401 atoms): 4,118 to 7,429 s each on 4 vCPUs (AMD EPYC, Intel Xeon).", "a learned potential's quench of 6 small cells in LAMMPS (80 atoms): 172 s on 4 vCPUs (AMD EPYC).", "r²SCAN-D3 relaxation, 6 runs (79 to 82 atoms): 174 to 357 s each on 16 vCPUs (AMD EPYC, Intel Xeon).", "r²SCAN-D3 single point, 6 runs (79 to 82 atoms): 8 to 36 s each on 16 vCPUs (AMD EPYC, Intel Xeon).", "HSE06 single point, 6 runs (79 to 82 atoms): 26 to 83 s each on 16 vCPUs (AMD EPYC, Intel Xeon)."]}